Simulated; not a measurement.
{"formula": "Y6NiRu", "space_group": "Pmc2_1", "property": "orbital make-up of the electronic states", "method": {"name": "r²SCAN, with Löwdin's projections of the states", "program": "our DFT code", "known_error": "In our tests on 61 crystals, our DFT code and VASP agreed within 0.05 eV on a centre and 1 point on a share nine times in ten, but another choice of orbitals often changes a share by 10 to 60% of itself, and typically moves a centre by 0.1 eV, or by 0.3 for an early metal's d and 0.7 for a metal's p."}, "notes": ["Our DFT code projects the states on free atoms' orbitals, made orthogonal by Löwdin's method, and our own script averages over energy, so counts and shares are approximate.", "A shell's centre is the mean energy of the middle 80% of its filled states, over all its element's atoms, and its marks are the means around their 10% and 90% points. Its count includes its share of the bonds, so a formally empty shell has one too.", "Energies are from the Fermi level, and states are counted down to −12 eV, or −17 for Y 4d. A shell may have gaps between its marks, so its centre is a mean and needn't be a level. Weight in a distant band can pull a mark far out, and the centre too.", "Densities of states are of both spins, and are converged to about 5%, except beside narrow peaks and in dips. Those at the Fermi level are averaged over about 0.1 eV, so beside a steep edge they take in its tail.", "The rest of the states lies in shells that aren't named, such as most elements' outer s, or in no orbital, as between the atoms. Most metals' empty p shells aren't projected on, so their neighbours' counts and shares take in part of that weight.", "The d shell of Y is wide enough to take in part of the neighbours' states, so its weight in the filled states and at the Fermi level can be too high."], "caution": "The crystal's structure or ground state is in some doubt; see the notes after the results.", "structure": {"cell": {"a": 9.445, "b": 6.392, "c": 7.105}, "sites": [["Y", "2a", 0, 0.1095, 0], ["Y", "2b", 0.5, 0.3851, 0.0843], ["Y", "4c", 0.1841, 0.4255, 0.3653], ["Y", "4c", 0.3186, 0.0702, 0.7165], ["Ni", "2a", 0, 0.3016, 0.6516], ["Ru", "2b", 0.5, 0.2156, 0.4292]], "relaxed_in": "r²SCAN", "starting_structure": "a guess, made by putting other elements into another crystal's structure, and relaxing or resizing it with learned potentials"}, "values": {"filled_shells": {"Y 4d": {"electrons_per_atom": 2.0, "centre_eV": -1.44, "lower_mark_eV": -2.7, "upper_mark_eV": -0.2}, "Ni 3d": {"electrons_per_atom": 8.9, "centre_eV": -2.0, "lower_mark_eV": -2.4, "upper_mark_eV": -1.5}, "Ru 4d": {"electrons_per_atom": 7.6, "centre_eV": -2.07, "lower_mark_eV": -2.7, "upper_mark_eV": -1.3}}, "states_at_the_fermi_level_per_eV_per_atom": 1.12, "mean_states_per_eV_per_atom_in_ranges_from_the_fermi_level": {"−1.5 to 0 eV": 0.78, "−0.3 to 0 eV": 1.0, "0 to 0.3 eV": 1.02, "0 to 1.5 eV": 1.15}, "shares_at_the_fermi_level_percent": {"Y 4d": 76, "Ru 4d": 5, "Ni 3d": 4, "the rest": 15}, "states_at_the_fermi_level_per_eV_per_atom_of_its_element": {"Y 4d": 1.13, "Ni 3d": 0.38, "Ru 4d": 0.42}}, "ground_state": {"method": "r²SCAN", "program": "our DFT code", "energy_above_hull_meV_per_atom": 14, "magnetic_order": "ferromagnetic", "kind_of_order_is_decided_in_this_method": false}, "notes_on_the_results": {"notes": ["Within 1.5 eV of the Fermi level the density of states, per eV and atom and averaged over about 0.1 eV, is highest (1.33) at +1.10 eV. Within 1.5 eV of the Fermi level it is lowest (0.49) at −1.00 eV.", "The remaining notes are on the crystal's structure and ground state.", "DFT often gives a metal weak moments that the real one lacks, so this one's may not be real."]}, "run_times": {"this_property": ["Our DFT code, r²SCAN single point with density of states (16 atoms, 120 k-points, 770-point k-mesh for the density of states, spin-polarised): 6.0 min on 16 vCPUs (AMD EPYC)."]}}